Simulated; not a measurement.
{"formula": "BaGeB2Se6", "space_group": "P1", "property": "effective masses", "method": {"name": "r²SCAN without spin–orbit coupling or phonons, as the bare bands' conductivity masses, averaged over each edge's carriers at 300 K", "program": "The DFT code and BoltzTraP2 26.3.1", "known_error": "In our tests against HSE06 with spin–orbit coupling, r²SCAN's mean masses were 8% off for the electrons of 12 semiconductors and 13% off for the holes of nine, which were mostly too light."}, "notes": ["A carrier's mass is the harmonic mean over directions.", "The distance to the next band is the least at one k-point, among the states within 0.1 eV of the edge.", "Coordinates of k are in the reciprocal axes of the conventional cell.", "The remaining notes are on the crystal's structure and ground state.", "The gap in r²SCAN is typically 20 to 30% too narrow, by our tests."], "structure": {"cell": {"a": 6.151, "b": 6.289, "c": 6.422, "alpha": 102.78, "beta": 98.16, "gamma": 100.88}, "sites": [["Ba", "1a", 0, 0, 0], ["Ge", "1a", 0.4555, 0.2016, 0.5928], ["B", "1a", 0.185, 0.6051, 0.4301], ["B", "1a", 0.6118, 0.4665, 0.1904], ["Se", "1a", 0.1144, 0.3165, 0.5376], ["Se", "1a", 0.3106, 0.565, 0.1492], ["Se", "1a", 0.3901, 0.8558, 0.6922], ["Se", "1a", 0.5648, 0.1526, 0.2479], ["Se", "1a", 0.7351, 0.4302, 0.8992], ["Se", "1a", 0.8817, 0.7108, 0.3939]], "relaxed_in": "r²SCAN", "starting_structure": "a guess, made by putting other elements into another crystal's structure, and relaxing or resizing it with learned potentials"}, "values": {"electron_mass_mₑ": 1.7, "electron_masses_by_direction_mₑ": {"at 18° from the normal to the ab plane": 1.0, "at 16° from [11−1]": 2.0, "at 12° from [1−10]": 3.5}, "electron_density_of_states_mass_mₑ": 3.2, "effective_density_of_conduction_states_at_300_K_per_cm3": 1.4e+20, "conduction_bottom_at": "near k = (0.35, −0.52, 0.42)", "distance_to_the_next_conduction_band_eV": 0.54, "hole_mass_mₑ": 1.3, "hole_masses_by_direction_mₑ": {"at 20° from [111]": 0.61, "at 17° from [1−11]": 2.1, "at 20° from [10−1]": 5.2}, "hole_density_of_states_mass_mₑ": 3.7, "effective_density_of_valence_states_at_300_K_per_cm3": 1.8e+20, "valence_top_at": "Γ", "distance_to_the_next_valence_band_eV": 0.16}, "ground_state": {"method": "r²SCAN", "program": "dft", "energy_above_hull_meV_per_atom": 0, "magnetic_order": "none"}, "run_times": {"this_property": ["r²SCAN single point with band energies, 5 runs (10 atoms, 48 k-points): from 17 s (bands at 304 k-points) to 32 s (bands at 320 k-points) on 16 vCPUs (AMD EPYC), summing to 2.0 min.", "r²SCAN single point with band energies (10 atoms, 48 k-points, bands at 1 k-point): 15 s on 4 vCPUs (AMD EPYC).", "BoltzTraP2, band interpolation and Boltzmann transport (10 atoms, 4 bands, 675 irreducible k-points): 9 s on 4 vCPUs (AMD EPYC).", "Together these used 33 vCPU-minutes."]}}